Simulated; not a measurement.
{"formula": "FrS2AtO8", "space_group": "C2/m", "property": "band gap", "method": {"name": "HSE06, without phonons or spin–orbit coupling, but for the values that name the coupling", "program": "dft", "known_error": "In our tests on 150 semiconductors to which it gave 1 to 4 eV, HSE06 missed the measured gap by 0.3 eV on average, and was up to about 1 eV too narrow in ionic ones."}, "notes": ["HSE06's band edges were sought on its k-mesh, at points where the ground state's bands lie at or near their edges, and where its own levels pointed to a narrower gap. So a place that symmetry doesn't fix is usually taken from those bands, and is only rough.", "The change that spin–orbit coupling makes to the gap is from HSE06 made self-consistent with it.", "In our tests on 16 gaps under 4 eV, HSE06 with the coupling was 0.2 eV narrower than measured on average, and it can be 1 eV narrower in an ionic crystal.", "Coordinates of k are in the reciprocal axes of the conventional cell.", "The remaining notes are on the crystal's structure and ground state.", "Nearly all the compounds of At and Fr from which the hull is built are copies of like elements' compounds, so a missing competing phase is likelier than usual.", "Spin–orbit coupling, left out unless a result names it, is strong in At. In our r²SCAN tests it raised four astatides' formation energies by 0.2 eV per At atom, lowered KAtF₄'s by as much, and narrowed the astatides' gaps by up to 0.9 eV."], "structure": {"cell": {"a": 10.066, "b": 5.345, "c": 9.52, "beta": 112.4}, "sites": [["Fr", "2a", 0, 0, 0], ["S", "4i", 0.4049, 0, 0.2666], ["At", "2c", 0, 0, 0.5], ["O", "4i", 0.2915, 0, 0.3237], ["O", "4i", 0.3627, 0, 0.1033], ["O", "8j", 0.0056, 0.2753, 0.3287]], "relaxed_in": "r²SCAN", "starting_structure": "a guess, made by putting other elements into another crystal's structure, with its cell estimated from like compounds, by learned potentials and a fit to DFT's volumes"}, "values": {"band_gap_eV": 3.94, "gap_type": "indirect", "valence_top_at": "near k = (0, 0.58, 0)", "conduction_bottom_at": "zone-boundary point k = (0, 0, 0.5)", "least_direct_gap_eV": 4.15, "least_direct_gap_at": "near k = (0.04, 0.51, −0.03)", "band_gap_with_spin_orbit_eV": 4.04, "least_direct_gap_with_spin_orbit_eV": 4.23}, "ground_state": {"method": "r²SCAN", "program": "dft", "energy_above_hull_meV_per_atom": 0, "band_gap_eV": 3.01, "band_gap_with_spin_orbit_eV": 3.01, "magnetic_order": "none"}, "run_times": {"this_property": ["HSE06 single point with band energies, 2 runs (12 atoms): 26 s (15 k-points, bands at 3 k-points) and 41 s (24 k-points, bands at 6 k-points) on 16 vCPUs (Intel Xeon).", "HSE06+SOC single point with band energies (12 atoms, 15 k-points, bands at 3 k-points): 2.7 min on 32 vCPUs (Intel Xeon).", "Together these used 1.7 vCPU-hours."]}}